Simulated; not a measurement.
{"material": "P3₂21 CaIr₂P₂(0001) on F-43m BP(111)B", "family": "junctions of semiconductors and insulators", "design": {"substrate": "BP", "film": "CaIr2P2", "fit": 1}, "method": "One abrupt interface between two stoichiometric slabs in vacuum, at 0 K, with the film strained to the substrate. Indices are on the axes of each space group's standard setting. Each crystal was relaxed beforehand in r²SCAN+rVV10 in VASP. The learned potential PET-MAD ranked its faces and endings, and with D3 chose the arrangement, and but for magnetic metals and some other magnets set the film's thinning and inner displacements and each slab's far face, which DFT holds as they are. r²SCAN+rVV10 in our DFT code (PAW, 480 eV, dipole correction) relaxed up to 6 Å on each side of the interface, and the same atoms of each slab alone, for up to three pairs of endings. The values are those of the pair with the highest work of separation less the cost of its two cuts, which is the potential's less what the bare slabs gain in DFT. Band edges are those of the unstrained bulk crystals in HSE06, plus any spin–orbit shift from r²SCAN in VASP, lined up by the atoms' potentials in each slab's middle, and followed to the interface along any field there.", "check_against_measurements": {"summary": "The valence offsets were compared with published measurements on 103 pairs, whatever face was measured, and the conduction offsets on 40, many of them derived from measured gaps. They were 0.91 and 0.93 eV off (root mean square). Half of the valence offsets were within 0.38 eV, but 19 missed by over 1 eV, and the worst by 3.9 eV. Sorted afterwards, those with a face that is said to be made neutral by a partly filled plane, or with a warning of a field, did no better than predicting no change, and those with a gap of over 6 eV were about 1.2 eV off. The work and the dipole are unchecked. About a fifth of the library was added after this comparison: most of its magnets, ordered alloys and semimetals, every crystal of over 24 atoms, and those with Pr, Nd or a noble gas.", "properties": {"valence offset": {"bar": "missed, with a mean error in a change of 0.92 eV, against a bar of 0.35 and 1.76 for predicting no change", "least_change_taken_as_resolved": "0.95 eV"}, "conduction offset": {"bar": "missed, with a mean error in a change of 0.70 eV, against a bar of 0.35 and 1.42 for predicting no change", "least_change_taken_as_resolved": "0.95 eV"}}}, "known_limit": "Our DFT code often warns that a k-mesh, which is shifted off Γ, lacks the crystal's symmetry. For 107 bulk crystals with that warning, the HSE06 gaps were within 0.1 eV of VASP's. Its effect on the slabs is untested.", "warnings": ["Nothing tests how far the two crystals would react in time, or whether this interface could be grown. Other faces, endings or oxygen contents can give very different values."], "caution": "Some of these results are doubtful; see the notes after them.", "substrate": {"formula": "BP", "space_group": "F-43m", "lattice_lengths_A": [4.527, 4.527, 4.527], "face": "(111)B", "cells_in_the_ending": 4, "outer_planes_before_relaxing": "P₃, B₄ at 0.7 Å, P₄ at 2.6 Å", "on_the_relaxed_bare_face": "each element's outermost atom lies at a depth of 0.0 Å for P and 0.8 Å for B", "hse06_gap_eV": 1.95, "r2scan_rvv10_gap_without_spin_orbit_coupling_eV": 1.38, "spin_orbit_coupling_included": false, "bare_ionisation_energy_eV": 6.45, "bare_electron_affinity_eV": 4.49}, "film": {"formula": "CaIr2P2", "space_group": "P3_221", "lattice_lengths_A": [6.59, 6.59, 7.04], "face": "(0001)", "cells_in_the_ending": 2, "outer_planes_before_relaxing": "Ir, P₂ at 0.9 Å, Ca₂Ir₂ at 1.2 Å, P₂ at 1.5 Å", "on_the_relaxed_bare_face": "each element's outermost atom lies at a depth of 0.0 Å for Ir, 0.5 Å for P and 0.8 Å for Ca", "note": "The lattice lengths are the unstrained crystal's, and the bare levels the strained film's.", "hse06_gap_eV": 0.67, "r2scan_rvv10_gap_without_spin_orbit_coupling_eV": 0.55, "spin_orbit_coupling_included": true, "bare_ionisation_energy_eV": 4.46, "bare_electron_affinity_eV": 3.79}, "fit": "2 cells of CaIr₂P₂(0001) on 8 of BP(111)B, with [2-1-10] along [10-1], in 71.0 Å² and 264 atoms; the film is strained by −2.9% and −2.9% in the plane and +2.7% along its normal", "values": {"valence_offset_eV": 0.68, "conduction_offset_eV": -0.6, "work_of_separation_J_per_m2": 2.42, "shortest_distance_across_A": 2.21, "interface_dipole_eV": -1.31, "alignment": "straddling (type I), with the lower conduction edge in CaIr₂P₂ and the higher valence edge in CaIr₂P₂"}, "standard_errors": {}, "definitions": {"valence_offset_eV": "The film's valence edge less the substrate's.", "conduction_offset_eV": "The film's conduction edge less the substrate's.", "work_of_separation_J_per_m2": "The energy to part the interface into two relaxed slabs, with the film still strained.", "shortest_distance_across_A": "The shortest distance between an atom of the substrate and one of the film.", "interface_dipole_eV": "How far joining raises the film's levels against the substrate's, from where a common vacuum level puts them."}, "search": ["the learned potential PET-MAD, with D3's dispersion, relaxed 32 placings of 2 pairs of endings, and has a work of separation of 2.42 J/m² for this one", "BP(111)B is made neutral by a partly filled outer plane, and ends, before relaxing and in 4 cells of its face, in P₃, B₄ at 0.7 Å, P₄ at 2.6 Å", "CaIr₂P₂(0001) is made neutral by a partly filled outer plane, and ends, before relaxing and in 2 cells of its face, in Ir, P₂ at 0.9 Å, Ca₂Ir₂ at 1.2 Å, P₂ at 1.5 Å", "CaIr₂P₂ is chiral, and the search may have laid it in either hand"], "other_endings": ["in the same DFT with BP ending in B, P₄ at 2.0 Å, B₄ at 2.6 Å, which ranks 0.29 J/m² behind: valence offset −0.10 eV, conduction offset −1.38 eV, dipole −1.36 eV and work of separation 2.15 J/m², with a bare ionisation energy of 5.72 eV for BP and P–B nearest across (its joined cell's furthest atom, of P, moved 1.23 Å; less sure, for a field in a slab, next to no gap in the joined cell, states deep in a bare slab's gap, a rearranged joined cell and a rearranged bare slab)"], "bonding": "shortest distance across 2.21 Å (Ir–B, the film's atom first); contacts within 1.17 times their covalent radii and 0.7 Å of both atoms' shortest: Ir–B 1.4 per nm² at 2.21 Å, P–P 2.8 per nm² at 2.22 Å, Ir–P 5.6 per nm² at 2.33–2.37 Å, Ca–P 4.2 per nm² at 2.98–3.04 Å", "structure": {"cell_A": [[6.402, 0.0, 0.0], [0.0, 11.089, 0.0], [0.0, 0.0, 67.2]], "symbols": "P B B B B P P P P B B B B P P P P B B B B P P P P B B B B P P P P B B B B P P P P B B B B P P P P B B B B P P P P B B B B P P P P B B B B P P P P B B B B P P P P B B B B P P P P B B B B P P P P B B B B P P P P B B B B P P P P B B B B P P P P B B B B P P P P B B B B P P P P B B B B P P P Ir P P Ca Ir Ca Ir P P Ir Ir P P Ca Ir Ca Ir P P Ir Ir P P Ca Ir Ca Ir P P Ir Ir P P Ca Ir Ca Ir P P Ir Ir P P Ca Ir Ca Ir P P Ir Ir P P Ca Ir Ca Ir P P Ir Ir P P Ca Ir Ca Ir P P Ir Ir P P Ca Ir Ca Ir P P Ir Ir P P Ca Ir Ca Ir P P Ir Ir P P Ca Ir Ca Ir P P Ir Ir P P Ca Ir Ca Ir P P Ir Ir P P Ca Ir Ca Ir P P Ir", "substrate_atoms": 144, "positions_from_the_learned_potential_A": [[1.6, 4.63, 7.22], [0.17, 3.81, 8.6], [1.61, 0.94, 8.88], [3.04, 3.8, 8.6], [4.81, 0.74, 8.6], [3.22, 1.86, 9.08], [1.61, 4.62, 9.6], [6.4, 1.87, 9.08], [4.81, 4.62, 9.07], [1.59, 4.62, 11.45], [3.21, 1.87, 11.18], [4.81, 4.61, 11.17], [6.4, 1.84, 11.19], [4.8, 2.77, 11.85], [0.03, 11.08, 11.89], [1.6, 2.76, 11.89], [3.18, 0.03, 11.89], [0.0, 0.0, 13.84], [4.8, 2.77, 13.84], [3.2, 0.0, 13.84], [1.6, 2.77, 13.84], [0.0, 3.7, 14.5], [1.6, 0.92, 14.5], [3.2, 3.7, 14.5], [4.8, 0.92, 14.5], [1.6, 0.92, 16.46], [6.4, 3.7, 16.46], [4.8, 0.92, 16.46], [3.2, 3.7, 16.46], [1.6, 4.62, 17.11], [3.2, 1.85, 17.11], [4.8, 4.62, 17.11], [0.0, 1.85, 17.11], [3.2, 1.85, 19.07], [1.6, 4.62, 19.07], [0.0, 1.85, 19.07], [4.8, 4.62, 19.07], [0.0, 0.0, 19.73], [4.8, 2.77, 19.73], [3.2, 0.0, 19.73], [1.6, 2.77, 19.73], [4.8, 2.77, 21.69], [0.0, 0.0, 21.69], [1.6, 2.77, 21.69], [3.2, 0.0, 21.69], [1.6, 0.92, 22.34], [6.4, 3.7, 22.34], [4.8, 0.92, 22.34], [3.2, 3.7, 22.34], [0.0, 3.7, 24.3], [1.6, 0.92, 24.3], [3.2, 3.7, 24.3], [4.8, 0.92, 24.3], [3.2, 1.85, 24.95], [1.6, 4.62, 24.95], [0.0, 1.85, 24.95], [4.8, 4.62, 24.95], [1.61, 4.63, 26.96], [3.2, 1.85, 26.8], [4.8, 4.61, 26.99], [6.38, 1.84, 26.96], [4.75, 2.74, 27.62], [6.39, 0.0, 27.62], [1.62, 2.75, 27.51], [3.16, 0.04, 27.54], [6.38, 0.03, 29.6], [4.05, 2.28, 29.43], [3.08, 0.72, 29.35], [2.17, 2.4, 29.32], [1.47, 1.0, 30.44], [2.99, 3.82, 30.29], [4.69, 0.64, 30.4], [4.8, 10.17, 7.22], [3.37, 9.35, 8.6], [4.81, 6.49, 8.88], [6.24, 9.34, 8.6], [1.61, 6.28, 8.6], [0.02, 7.41, 9.08], [4.81, 10.17, 9.6], [3.19, 7.42, 9.08], [1.6, 10.16, 9.07], [4.79, 10.17, 11.45], [0.01, 7.41, 11.18], [1.61, 10.16, 11.17], [3.19, 7.39, 11.19], [1.6, 8.32, 11.85], [3.23, 5.54, 11.89], [4.8, 8.3, 11.89], [6.38, 5.57, 11.89], [3.2, 5.54, 13.84], [1.6, 8.32, 13.84], [6.4, 5.54, 13.84], [4.8, 8.32, 13.84], [3.2, 9.24, 14.5], [4.8, 6.47, 14.5], [0.0, 9.24, 14.5], [1.6, 6.47, 14.5], [4.8, 6.47, 16.46], [3.2, 9.24, 16.46], [1.6, 6.47, 16.46], [6.4, 9.24, 16.46], [4.8, 10.16, 17.11], [0.0, 7.39, 17.11], [1.6, 10.16, 17.11], [3.2, 7.39, 17.11], [0.0, 7.39, 19.07], [4.8, 10.16, 19.07], [3.2, 7.39, 19.07], [1.6, 10.16, 19.07], [3.2, 5.54, 19.73], [1.6, 8.32, 19.73], [6.4, 5.54, 19.73], [4.8, 8.32, 19.73], [1.6, 8.32, 21.69], [3.2, 5.54, 21.69], [4.8, 8.32, 21.69], [6.4, 5.54, 21.69], [4.8, 6.47, 22.34], [3.2, 9.24, 22.34], [1.6, 6.47, 22.34], [0.0, 9.24, 22.34], [3.2, 9.24, 24.3], [4.8, 6.47, 24.3], [0.0, 9.24, 24.3], [1.6, 6.47, 24.3], [0.0, 7.39, 24.95], [4.8, 10.16, 24.95], [3.2, 7.39, 24.95], [1.6, 10.16, 24.95], [4.79, 10.17, 26.97], [0.01, 7.38, 26.8], [1.57, 10.16, 26.94], [3.21, 7.39, 26.95], [1.57, 8.3, 27.54], [3.21, 5.56, 27.61], [4.85, 8.29, 27.55], [0.01, 5.59, 27.6], [3.25, 5.62, 29.58], [0.99, 7.96, 29.36], [0.03, 6.31, 29.45], [5.47, 7.94, 29.35], [4.77, 6.52, 30.45], [0.02, 9.3, 30.3], [1.73, 6.55, 30.4], [1.03, 8.18, 59.98], [5.93, 6.58, 59.59], [3.2, 1.5, 59.5], [3.07, 5.81, 59.18], [1.78, 3.11, 59.01], [0.25, 0.09, 59.14], [5.04, 8.64, 59.02], [5.88, 2.81, 58.98], [2.79, 8.69, 58.89], [6.04, 4.94, 58.04], [3.15, 10.83, 58.04], [1.6, 4.32, 57.09], [4.94, 9.84, 57.07], [0.65, 7.84, 56.84], [3.6, 7.97, 56.74], [3.86, 2.55, 56.73], [0.39, 2.39, 56.73], [4.86, 6.03, 56.49], [1.77, 0.54, 56.48], [2.9, 5.3, 55.57], [6.24, 10.82, 55.57], [2.65, 7.36, 54.69], [5.85, 1.81, 54.69], [0.04, 4.6, 54.36], [4.94, 7.18, 54.36], [3.24, 10.14, 54.36], [1.74, 1.64, 54.36], [2.71, 3.7, 54.04], [5.91, 9.25, 54.04], [1.17, 7.94, 53.16], [4.37, 2.4, 53.16], [5.95, 6.64, 52.28], [2.75, 1.09, 52.28], [3.23, 5.74, 51.95], [1.74, 3.14, 51.96], [0.03, 0.2, 51.95], [4.94, 8.68, 51.96], [5.87, 2.99, 51.63], [2.67, 8.53, 51.63], [6.17, 5.05, 50.75], [2.97, 10.6, 50.75], [1.73, 4.27, 49.88], [4.93, 9.81, 49.88], [0.64, 7.94, 49.55], [3.64, 7.94, 49.54], [3.84, 2.4, 49.55], [0.43, 2.39, 49.54], [4.93, 6.04, 49.21], [1.73, 0.49, 49.21], [2.97, 5.29, 48.34], [6.17, 10.83, 48.34], [2.65, 7.36, 47.46], [5.85, 1.81, 47.46], [0.04, 4.6, 47.13], [4.94, 7.18, 47.13], [3.24, 10.14, 47.13], [1.74, 1.64, 47.13], [2.71, 3.7, 46.81], [5.91, 9.25, 46.81], [1.17, 7.94, 45.93], [4.37, 2.4, 45.93], [5.95, 6.64, 45.05], [2.75, 1.09, 45.05], [3.23, 5.74, 44.72], [1.74, 3.14, 44.73], [0.03, 0.2, 44.72], [4.94, 8.68, 44.73], [5.87, 2.99, 44.4], [2.67, 8.53, 44.4], [6.17, 5.05, 43.52], [2.97, 10.6, 43.52], [1.73, 4.27, 42.65], [4.93, 9.81, 42.65], [0.64, 7.94, 42.32], [3.64, 7.94, 42.31], [3.84, 2.4, 42.32], [0.43, 2.39, 42.31], [4.93, 6.04, 41.98], [1.73, 0.49, 41.98], [2.97, 5.29, 41.11], [6.17, 10.83, 41.11], [2.65, 7.36, 40.23], [5.85, 1.81, 40.23], [0.04, 4.6, 39.9], [4.94, 7.18, 39.9], [3.24, 10.14, 39.9], [1.74, 1.64, 39.9], [2.71, 3.7, 39.58], [5.91, 9.25, 39.58], [1.17, 7.94, 38.7], [4.37, 2.4, 38.7], [5.95, 6.64, 37.82], [2.75, 1.09, 37.82], [3.23, 5.74, 37.49], [1.74, 3.14, 37.5], [0.03, 0.2, 37.49], [4.94, 8.68, 37.5], [5.86, 2.95, 37.17], [2.65, 8.55, 37.17], [6.03, 5.03, 36.27], [3.09, 10.6, 36.31], [1.61, 4.32, 35.41], [5.0, 9.76, 35.36], [0.68, 7.73, 35.0], [3.66, 7.91, 35.16], [3.83, 2.56, 35.06], [0.47, 2.33, 35.11], [4.76, 5.99, 34.7], [1.82, 0.49, 34.77], [2.69, 5.49, 33.85], [6.35, 10.68, 33.85], [2.26, 7.31, 32.48], [5.86, 1.73, 33.11], [6.31, 4.71, 32.42], [4.59, 7.2, 32.65], [3.27, 10.12, 32.69], [1.67, 1.6, 32.69], [2.6, 3.69, 32.46], [6.0, 8.95, 32.42], [4.4, 2.51, 31.72]], "relaxed_positions_A": [[1.6, 4.63, 7.22], [0.17, 3.81, 8.6], [1.61, 0.94, 8.88], [3.04, 3.8, 8.6], [4.81, 0.74, 8.6], [3.22, 1.86, 9.08], [1.61, 4.62, 9.6], [6.4, 1.87, 9.08], [4.81, 4.62, 9.07], [1.59, 4.62, 11.45], [3.21, 1.87, 11.18], [4.81, 4.61, 11.17], [6.4, 1.84, 11.19], [4.8, 2.77, 11.85], [0.03, 11.08, 11.89], [1.6, 2.76, 11.89], [3.18, 0.03, 11.89], [0.0, 0.0, 13.84], [4.8, 2.77, 13.84], [3.2, 0.0, 13.84], [1.6, 2.77, 13.84], [0.0, 3.7, 14.5], [1.6, 0.92, 14.5], [3.2, 3.7, 14.5], [4.8, 0.92, 14.5], [1.6, 0.92, 16.46], [6.4, 3.7, 16.46], [4.8, 0.92, 16.46], [3.2, 3.7, 16.46], [1.6, 4.62, 17.11], [3.2, 1.85, 17.11], [4.8, 4.62, 17.11], [0.0, 1.85, 17.11], [3.2, 1.85, 19.07], [1.6, 4.62, 19.07], [0.0, 1.85, 19.07], [4.8, 4.62, 19.07], [0.0, 0.0, 19.73], [4.8, 2.77, 19.73], [3.2, 0.0, 19.73], [1.6, 2.77, 19.73], [4.8, 2.77, 21.69], [0.0, 0.0, 21.69], [1.6, 2.77, 21.69], [3.2, 0.0, 21.69], [1.6, 0.92, 22.34], [6.4, 3.7, 22.34], [4.8, 0.92, 22.34], [3.2, 3.7, 22.34], [0.0, 3.7, 24.3], [1.6, 0.92, 24.3], [3.2, 3.7, 24.3], [4.8, 0.92, 24.3], [3.2, 1.85, 24.95], [1.6, 4.62, 24.95], [0.0, 1.85, 24.95], [4.8, 4.62, 24.95], [1.6, 4.64, 26.97], [3.2, 1.85, 26.81], [4.8, 4.62, 26.98], [6.39, 1.85, 26.96], [4.75, 2.73, 27.62], [6.4, 0.01, 27.64], [1.63, 2.76, 27.53], [3.16, 0.04, 27.55], [6.39, 0.04, 29.62], [4.09, 2.28, 29.45], [3.08, 0.73, 29.37], [2.21, 2.44, 29.34], [1.48, 1.03, 30.45], [2.99, 3.87, 30.34], [4.7, 0.56, 30.44], [4.8, 10.17, 7.22], [3.37, 9.35, 8.6], [4.81, 6.49, 8.88], [6.24, 9.34, 8.6], [1.61, 6.28, 8.6], [0.02, 7.41, 9.08], [4.81, 10.17, 9.6], [3.19, 7.42, 9.08], [1.6, 10.16, 9.07], [4.79, 10.17, 11.45], [0.01, 7.41, 11.18], [1.61, 10.16, 11.17], [3.19, 7.39, 11.19], [1.6, 8.32, 11.85], [3.23, 5.54, 11.89], [4.8, 8.3, 11.89], [6.38, 5.57, 11.89], [3.2, 5.54, 13.84], [1.6, 8.32, 13.84], [6.4, 5.54, 13.84], [4.8, 8.32, 13.84], [3.2, 9.24, 14.5], [4.8, 6.47, 14.5], [0.0, 9.24, 14.5], [1.6, 6.47, 14.5], [4.8, 6.47, 16.46], [3.2, 9.24, 16.46], [1.6, 6.47, 16.46], [6.4, 9.24, 16.46], [4.8, 10.16, 17.11], [0.0, 7.39, 17.11], [1.6, 10.16, 17.11], [3.2, 7.39, 17.11], [0.0, 7.39, 19.07], [4.8, 10.16, 19.07], [3.2, 7.39, 19.07], [1.6, 10.16, 19.07], [3.2, 5.54, 19.73], [1.6, 8.32, 19.73], [6.4, 5.54, 19.73], [4.8, 8.32, 19.73], [1.6, 8.32, 21.69], [3.2, 5.54, 21.69], [4.8, 8.32, 21.69], [6.4, 5.54, 21.69], [4.8, 6.47, 22.34], [3.2, 9.24, 22.34], [1.6, 6.47, 22.34], [0.0, 9.24, 22.34], [3.2, 9.24, 24.3], [4.8, 6.47, 24.3], [0.0, 9.24, 24.3], [1.6, 6.47, 24.3], [0.0, 7.39, 24.95], [4.8, 10.16, 24.95], [3.2, 7.39, 24.95], [1.6, 10.16, 24.95], [4.8, 10.18, 26.97], [0.01, 7.39, 26.81], [1.58, 10.16, 26.95], [3.21, 7.4, 26.95], [1.57, 8.29, 27.56], [3.21, 5.56, 27.63], [4.85, 8.3, 27.56], [-0.01, 5.59, 27.59], [3.21, 5.65, 29.6], [1.01, 7.93, 29.4], [0.0, 6.28, 29.44], [5.47, 7.96, 29.38], [4.75, 6.55, 30.46], [0.06, 9.31, 30.32], [1.67, 6.49, 30.44], [0.97, 8.14, 60.02], [5.88, 6.54, 59.63], [3.15, 1.46, 59.54], [3.02, 5.77, 59.23], [1.73, 3.08, 59.05], [0.19, 0.05, 59.18], [4.99, 8.6, 59.07], [5.82, 2.77, 59.02], [2.74, 8.65, 58.93], [5.98, 4.9, 58.08], [3.1, 10.79, 58.08], [1.55, 4.29, 57.13], [4.89, 9.8, 57.12], [0.59, 7.81, 56.89], [3.55, 7.94, 56.78], [3.81, 2.52, 56.77], [0.34, 2.35, 56.78], [4.81, 5.99, 56.53], [1.72, 0.5, 56.53], [2.85, 5.26, 55.62], [6.18, 10.78, 55.61], [2.59, 7.32, 54.74], [5.79, 1.77, 54.74], [-0.01, 4.56, 54.41], [4.89, 7.15, 54.4], [3.19, 10.1, 54.41], [1.69, 1.6, 54.4], [2.66, 3.67, 54.08], [5.86, 9.21, 54.08], [1.12, 7.91, 53.2], [4.32, 2.36, 53.2], [5.9, 6.6, 52.32], [2.69, 1.06, 52.32], [3.18, 5.7, 51.99], [1.68, 3.1, 52.0], [-0.02, 0.16, 51.99], [4.89, 8.64, 52.0], [5.81, 2.95, 51.68], [2.61, 8.49, 51.68], [6.12, 5.01, 50.79], [2.91, 10.56, 50.79], [1.68, 4.23, 49.92], [4.88, 9.78, 49.92], [0.59, 7.9, 49.59], [3.58, 7.9, 49.58], [3.79, 2.36, 49.59], [0.38, 2.35, 49.58], [4.88, 6.0, 49.25], [1.68, 0.46, 49.25], [2.92, 5.25, 48.38], [6.12, 10.79, 48.38], [2.59, 7.32, 47.51], [5.79, 1.77, 47.51], [-0.01, 4.56, 47.18], [4.89, 7.15, 47.17], [3.19, 10.1, 47.18], [1.69, 1.6, 47.17], [2.66, 3.67, 46.85], [5.86, 9.21, 46.85], [1.12, 7.91, 45.97], [4.32, 2.36, 45.97], [5.9, 6.6, 45.09], [2.69, 1.06, 45.09], [3.18, 5.7, 44.76], [1.68, 3.1, 44.77], [-0.02, 0.16, 44.76], [4.89, 8.64, 44.77], [5.81, 2.95, 44.45], [2.61, 8.49, 44.45], [6.12, 5.01, 43.56], [2.91, 10.56, 43.56], [1.68, 4.23, 42.69], [4.88, 9.78, 42.69], [0.59, 7.9, 42.36], [3.58, 7.9, 42.35], [3.79, 2.36, 42.36], [0.38, 2.35, 42.35], [4.88, 6.0, 42.02], [1.68, 0.46, 42.02], [2.92, 5.25, 41.15], [6.12, 10.79, 41.15], [2.59, 7.32, 40.28], [5.79, 1.77, 40.28], [-0.01, 4.56, 39.95], [4.89, 7.15, 39.94], [3.19, 10.1, 39.95], [1.69, 1.6, 39.94], [2.66, 3.67, 39.62], [5.86, 9.21, 39.62], [1.12, 7.91, 38.74], [4.32, 2.36, 38.74], [5.9, 6.6, 37.86], [2.69, 1.06, 37.86], [3.18, 5.7, 37.53], [1.68, 3.1, 37.54], [-0.02, 0.16, 37.53], [4.89, 8.64, 37.54], [5.81, 2.94, 37.23], [2.61, 8.5, 37.2], [6.02, 4.99, 36.34], [2.97, 10.57, 36.33], [1.56, 4.26, 35.45], [4.87, 9.74, 35.4], [0.58, 7.78, 35.14], [3.57, 7.86, 35.13], [3.79, 2.45, 35.16], [0.39, 2.29, 35.17], [4.78, 5.95, 34.74], [1.71, 0.45, 34.81], [2.75, 5.36, 33.96], [6.22, 10.7, 33.9], [2.42, 7.42, 32.97], [5.83, 1.76, 33.14], [6.45, 4.76, 32.24], [4.7, 7.16, 32.72], [3.25, 10.18, 32.6], [1.63, 1.61, 32.74], [2.71, 3.61, 32.53], [5.96, 8.99, 32.46], [4.49, 2.56, 31.6]], "largest_force_eV_per_A": 0.078}, "notes_on_the_results": {"warnings": ["The slab of BP carries a field, by which its levels are put 0.14 eV higher at the interface than in its middle. The values are less sure for that.", "Alone, the slab of BP has states deep in its gap, as a face that isn't fully reconstructed does. Its bare levels, the dipole and the work may therefore be far from a real surface's, and so may the line-up where the crystals hardly bond.", "In the slab of CaIr₂P₂, the elements' potentials have shifted from the bulk's by amounts that differ by 0.26 eV, and their mean places its edges.", "Alone, the slab of CaIr₂P₂ has states deep in its gap, as a face that isn't fully reconstructed does. Its bare levels, the dipole and the work may therefore be far from a real surface's, and so may the line-up where the crystals hardly bond.", "The joined cell has next to no gap in r²SCAN, so the offsets depend on how the states there are filled."]}, "run_times": ["structure search with the learned potential PET-MAD and D3 (264 atoms): 669 s on 16 vCPUs (AMD EPYC).", "r²SCAN+rVV10 potentials and edges of a bulk crystal in our DFT code, 2 runs (2 to 15 atoms): 6 to 7 s each on 16 vCPUs (AMD EPYC, Intel Xeon).", "HSE06 band edges of a bulk crystal in our DFT code (2 atoms): 7 s on 16 vCPUs (Intel Xeon).", "HSE06 band edges of a bulk crystal in our DFT code (15 atoms): 17 s on 60 vCPUs (AMD EPYC).", "r²SCAN+rVV10 relaxation of a slab in our DFT code, 5 runs (120 to 264 atoms): 133 to 1,765 s each on 16 vCPUs (AMD EPYC).", "r²SCAN+rVV10 single point of a slab in our DFT code, 5 runs (120 to 264 atoms): 49 to 425 s each on 16 vCPUs (AMD EPYC)."]}